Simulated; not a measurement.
{"film": "amorphous In–Ga–Zn oxide (In:Ga:Zn = 2:2:1)", "defect": "one Cl in place of an O", "series": "Cl atoms in place of O in amorphous In–Ga–Zn oxide (In:Ga:Zn = 2:2:1), from site to site", "method": "Plane-wave PAW DFT in our DFT code, at the one k-point (¼, ¼, ¼) and at the film's own fixed lattice. r²SCAN found the structures, with the middle of a smooth cutoff at 330 eV in the searches and then at 540 eV. HSE06, DD-PBE0 and HISS are single points at those structures, at 510 eV. DD-PBE0 has 1/ε∞ = 0.278 of exact exchange, by the film's calculated ε∞, and HISS is a double range-separated hybrid. An even number of electrons was relaxed without spin, and then tested for a lower magnetic state in r²SCAN, but not in the hybrids. \"HSE06, relaxed\" is no single point, but has each structure converged again in HSE06. At each charge DFT relaxed starting structures about the site. Where a first round of those gave a form of the wanted sort, with an even number of electrons, a learned potential proposed more. The lowest form of that sort was taken, which needn't be the lowest in the cell. Where hops were searched, it then settled, step by step, into any lower minimum that it reaches with its charge kept, either over less than 0.2 eV or, if that minimum is no hop away, by a way no higher than its lowest hop. The film wasn't annealed about it. At +1 it's the ion Cl⁻ at the chosen O's site, or within 2.5 Å of it. At −1, r²SCAN searched for a form that traps two further electrons on metals, of which one lies within 4.2 Å of that site or of the ion. Where there is none, or the level (+1/−1) lies over the conduction edge, it's a shallow donor as far as this search shows, and any such trap is at most metastable. Its starts had the ion at or beside its site, so that form and level are for an ion that has had no time to diffuse away. Parting into a neutral vacancy and a distant ion is often lower, and is estimated apart, where both were calculated. That adds the vacancy's formation energy to that of the added ion that is its cell's lowest in r²SCAN, with no interaction or barrier. Charge 0 wasn't searched, since all three traps of one electron that we tested gave it to the band in a larger cell. A hop moves the defect by over 1.5 Å, or changes which anions are bonded to each other. It keeps its charge all the way, and in r²SCAN has a barrier back of at least 0.15 eV. Ways on which the charge leaves for a band weren't aimed at, and don't count. A move of under 2.5 Å counts only if the ion both loses a metal and gains one. Changing places with an O was hardly searched. A hop may only cross the void that it's in, and leaving that can take several times as much, so the lowest doesn't show how mobile it is. Its hops were aimed at places between the film's atoms. Most leave its own site vacant, though an O may move in. Those by way of a second vacancy, which may be far lower, weren't searched. A hop's barrier is r²SCAN's highest saddle over the start, with no zero-point energy or correction for images. Where it has several, those within 0.1 eV of that one were tested too, and some lower ones, as where its prefactor is large. Its rate adds the waiting time over any of them that lengthens the wait by a quarter or more in some method. An untested one may still be the slowest. A rate is along that one way, and counts no time in any minimum but the start. A hop's end may fall further. A single hop may be undone, so these aren't the activation energies of diffusion. Climbing-image nudged elastic bands (NEBs) ran towards the likeliest neighbouring minima. A saddle was sought at each hump, and any that converged was relaxed down both sides, until saddles, or NEBs with no hump, joined the two ends, or a few rounds had run. The lowest hops found are given, with each sort of end in turn. Rates are from harmonic transition-state theory with quantum modes and no thermal expansion, times Skodje and Truhlar's tunnelling factor for a parabolic barrier. A prefactor is one saddle's rate divided by exp(−barrier/kT), so it includes the zero-point energy, which the barrier leaves out. Every method's rate has r²SCAN's prefactor, in which any other mode within 15 cm⁻¹ of zero counts as 15. The modes are the whole cell's, at the lower cutoff. Structures and charges are r²SCAN's. A way that was still unjoined after a few rounds of NEBs was dropped, unless those put it under every joined hop, in which case more were run. In, Ga and Zn count as bonded to O, F or N within 2.65, 2.35 and 2.5 Å, and to Cl within 0.35 more. Two anions are bonded within 2.1 Å, or 2.3 with Cl. A metal's count of O leaves out an added O₂. Its bond to O is broken or made if it passes that length by 0.15 Å on both sides.", "film's_making": "The film is modelled by 8 cubic, periodic and stoichiometric cells of 168 atoms, with no surface and no hydrogen of their own. A learned potential cooled each from a melt, at 10 K/ps from 1,900 to 700 K, at no pressure. r²SCAN relaxed the cells to zero pressure, though a cube keeps a shear stress of about 1 GPa, and aged them: it put a vacancy (neutral, and +2) or a proton at each O, or a hydride beside each metal atom, relaxed, undid that and relaxed again, and kept any form that was over 0.04 eV lower with no O–O or metal–metal bond. A wider search can still find lower ones. A sputtered or ALD film isn't made so, and its structure may differ.", "known_errors": "At 14 sites of seven such defects in two compositions, r²SCAN's search was repeated with about twice the starts and paths. Two, of F and Cl in an O's place, found lower starts and hadn't ended. Of the others' 14 lowest barriers, eight stayed within 0.05 eV, and six fell, by 3 to 23%, so a lower hop is often missed. Converged again in cells four times as large, in r²SCAN at the lower cutoff, 13 barriers moved by 0.06 eV (root mean square; 4% of their mean), and one of them by about 20%. Another, which moves 26 atoms, didn't converge there. At the same structures, 94 r²SCAN barriers, none of them O₂'s, differed in VASP by 0.05 eV (root mean square; 4% of their mean), and the oxide ion's by 9%. Against the RPA at the same structures, 131 barriers of F, Cl, N₂ and the oxide ion differed by 8% in r²SCAN, 4% in HSE06, 5% in DD-PBE0 and 14% in HISS (root mean squares, over their mean of 1.3 eV). These defects' prefactors weren't tested, and nor was the harmonic approximation.", "lab_check": "We know of no measured barrier or rate that is surely this defect's, so these values are unchecked.", "cell": {"atoms": "In28 Ga28 Zn14 O98", "side_Å": 13.07, "film's_density_g/cm³": 5.88}, "site": "cell 4, site 126 (In2Ga), an O that was chosen at random, apart from its cell's others", "charges": [{"charge": "+1", "start": {"it_is": "a chloride ion", "its_anions": [{"atom": "Cl", "its_metals_(and_how_many_O_each_has)": "Ga at 2.28 Å (3 O), In at 2.69 Å (5 O)", "Bader_charge_e": -0.65}]}, "search": "18 relaxations at neighbouring places, 7 NEBs and 3 saddles, some of which may be the same", "hops": [{"hop": "Cl moves to another place", "its_move_Å": 2.98, "its_metals": {"kept": "none", "lost": "InGa", "gained": "In"}, "from_its_site_at_the_start_and_the_end_Å": [0.9, 3.6], "an_O_ends_within_1_Å_of_where_it_was": false, "saddles_on_the_way": 1, "film's_change": {"furthest_move": "Cl by 2.98 Å", "move_over_0.5_Å": "1 Cl, 1 In and 1 O", "bonds_broken": "3 In–O", "bonds_made": "1 In–O"}, "saddle": {"its_unstable_mode_moves_most": "Cl", "its_anions": [{"atom": "Cl", "its_metals_(and_how_many_O_each_has)": "In at 2.58 Å (5 O), In at 2.63 Å (5 O)", "Bader_charge_e": -0.67}], "atoms_within_3.5_Å_of_the_moving_Cl_xyz": "Cl 0.00 0.00 0.00; In 0.25 2.33 -1.08; In 0.48 -1.28 2.24; O 0.00 -2.72 0.77; O -1.11 0.88 -2.67; O 1.28 2.78 0.64; O -1.72 2.69 -0.49; O 2.12 0.19 2.43; In -2.18 -0.88 -2.43; O -1.56 -1.29 2.80", "imaginary_wavenumber_cm⁻¹": 47}, "end": {"it_is": "a chloride ion", "its_anions": [{"atom": "Cl", "its_metals_(and_how_many_O_each_has)": "In at 2.48 Å (4 O)", "Bader_charge_e": -0.69}]}, "end_over_the_start_eV": {"r²SCAN": 0.3, "HSE06": 0.23, "DD-PBE0": 0.23, "HISS": 0.21, "HSE06, relaxed": 0.24}, "barrier_eV": {"r²SCAN": 0.48, "HSE06": 0.49, "DD-PBE0": 0.51, "HISS": 0.54, "HSE06, relaxed": 0.5}, "barrier's_range_across_methods": {"eV": 0.05, "percent_of_their_mean": 10}, "zero-point_change_eV": -0.02, "rates": {"100 °C": {"prefactor_THz": 13.0, "log10_of_the_rate_per_second": {"r²SCAN": 6.6, "HSE06": 6.5, "DD-PBE0": 6.3, "HISS": 5.9, "HSE06, relaxed": 6.4}, "range_in_decades": 0.7}, "250 °C": {"prefactor_THz": 13.0, "log10_of_the_rate_per_second": {"r²SCAN": 8.4, "HSE06": 8.4, "DD-PBE0": 8.2, "HISS": 8.0, "HSE06, relaxed": 8.3}, "range_in_decades": 0.5}, "400 °C": {"prefactor_THz": 13.0, "log10_of_the_rate_per_second": {"r²SCAN": 9.5, "HSE06": 9.4, "DD-PBE0": 9.3, "HISS": 9.1, "HSE06, relaxed": 9.4}, "range_in_decades": 0.4}}}], "barriers_of_the_other_hops_that_were_found,_in_r²SCAN_at_the_lower_cutoff_eV": [2.36]}], "note_on_the_runs": "A run of rough relaxations has up to four, with the time of all and the steps of the longest.", "run_times": ["rough r²SCAN relaxations of a search, in our DFT code, 5 runs (168 atoms): 372 to 1,502 s each on 4 vCPUs (AMD EPYC, Intel Xeon).", "rough r²SCAN bands, with their saddles and descents, in our DFT code, 7 runs (168 atoms): 191 to 3,628 s each on 4 vCPUs (AMD EPYC, Intel Xeon).", "r²SCAN saddle search and single point, in our DFT code (168 atoms): 243 s on 8 vCPUs (AMD EPYC).", "single points in HSE06, DD-PBE0, HISS, with the search for lower states, in our DFT code, 2 runs (168 atoms): 42 to 46 s each on one H100.", "HSE06 saddle search and single point, in our DFT code (168 atoms): 32 s on one H100.", "r²SCAN relaxation and single point, in our DFT code (168 atoms): 304 s on 8 vCPUs (Intel Xeon).", "HSE06 relaxation and single point, in our DFT code (168 atoms): 25 s on one H100.", "the whole cell's rough r²SCAN force constants, by finite differences, in our DFT code, 2 runs (168 atoms): 181 to 212 s each on one H100."]}